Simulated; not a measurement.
{"step": "HCO* → CH* + O*", "face": "IrAl(110)", "method": "r²SCAN+rVV10 single points in two plane-wave PAW programs, our DFT code and VASP 6.6.1 (at 600 eV, mostly on its GW or hard potentials, with real-space projectors and from a rough start in RPBE), on a saddle and the minima on its two sides, as rev-vdW-DF2 made them from a learned potential's path. They share the slab of 64 atoms, the k-mesh and the smearing. Both values are without spin, so that they can be compared. rev-vdW-DF2 found no moment at the saddle, though r²SCAN may have a lower, magnetic state. The minima needn't be the lowest states of the reactants and products, and a star marks what is adsorbed. This tests the programs, and says nothing of the functional's own error.", "bonded": {"before": "C to 1 Al and 1 Ir; O to 1 Al", "top": "C to 2 Ir; O to 2 Al and 1 Ir", "after": "C to 1 Al and 2 Ir; O to 2 Al and 1 Ir"}, "top_above_the_minimum_before_it_eV": {"our DFT code": 1.104, "VASP": 1.102, "difference": "0.002 eV, 0.2% of their mean size"}, "top_above_the_minimum_after_it_eV": {"our DFT code": 0.956, "VASP": 0.968, "difference": "0.012 eV, 1.2% of their mean size"}, "run_times": ["r²SCAN+rVV10 single point on a slab in our DFT code, with a search for lower electronic states, 3 runs (67 atoms): 79 to 135 s each on 16 vCPUs (AMD EPYC, Intel Xeon)."]}